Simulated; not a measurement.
{"property": "local vibrational modes of a defect", "host": "β-Si₃N₄", "formula": "Si3N4", "defect": "P on a site of Si", "symbol": "P_Si", "charge": "-1", "space_group_of_the_host": "P6_3/m", "series": ["Local modes of an atom on a site of Si in β-Si₃N₄", "Local modes of P_Si in β-Si₃N₄, by charge", "Local modes of P_Si(-1) across hosts"], "method": "Every value is calculated by DFT, and not measured, in the plane-wave PAW program VASP 6.6.1, and is in the meta-GGA r²SCAN unless it's under another method's name. The cell has 84 sites, on the lattice of r²SCAN in our DFT code, with one mean-value k-point, a cutoff of 500 eV and the PAW files N_GW_new, P_GW and Si. Its charge has a uniform background, and its forces no correction for that. Each run began with a rough one in PBEsol, from neutral atoms, whose mismatch in charge can set off a BRMIX warning there. The form and spin that it starts from were the lowest at this charge in HSE06, in a search of many sites, shapes and spins in our DFT code, on an earlier build, in which this charge is stable for some Fermi levels. That leaves out states whose carrier spreads into the host's bands. Such a search misses a lower form in about 4% of cases. r²SCAN relaxed that start, and moved the light atom (P#1) by ±0.02 Å along three axes. The other force constants began as the perfect supercell's in r²SCAN, with guessed springs for new bonds. Those that a local mode needs were then calculated, by further moves along it, until at least 95% of it lay along calculated moves. That analysis is by our own code. To compare methods, the screened hybrid HSE06 and the GGAs PBEsol and RPBE were each set to relax the defect in that cell, and to move it there along the highest of those modes, up to three (only the highest of a degenerate set), allowing for a small change in their shape. All keep that one lattice. Each method's own would change its values. There is no dispersion term, spin–orbit coupling, temperature or zero-point expansion of the lattice.", "lab_check": "For modes of heavier atoms, r²SCAN passed a check against 45 measured lines in semiconductors, with none in an oxide. It found no mode for one. Its harmonic values of the rest were 2.0% off on average and 9% at worst, and its changes between defects in one host were 8% off, with the right sign in 269 of the 270 that were over 3%. HSE06 was about 2% off, and PBEsol and RPBE 3 to 4% too low. Over both H and heavier atoms, 45 isotope shifts were 4.6% off. Most of the measured lines were read in abstracts, reviews and tables, and no mode in a gap of the host's bands was among them.", "known_error": "In 95 defects in oxides, nitrides and other crystals with wide gaps, a cell of about twice this size changed local modes by 0.5% on average and 2.6% at most, but for one that relaxed otherwise. A 2×2×2 k-mesh changed those of about 120 defects by 0.2% on average and 3% at most. Harder PAW files at 950 eV changed 115 defects' modes by 0.5% on average and 7% at most. Moving every atom changed three defects' by at most 0.2%. A mode near a band's edge can count as local in one cell and not in another, and one can be missed if it's weakly localised, above all in a gap, or if it lies mostly on a displaced neighbour. Under 1,000 cm⁻¹ HSE06's values, which come from its forces, are now and then rough. ", "definitions": "A local mode here lies outside the perfect crystal's phonon bands (over 1% above their top, or in a gap and 2.5% clear of them), and has at least 30% of its kinetic energy on the light atoms and their neighbours. The defect's other atoms may have modes of their own, which are given apart, and only where they were calculated and lie over 2% above the bands. The point group is that of the atoms within about 3 Å of the defect, to 0.05 Å. Modes that it makes degenerate are given as one, at their mean, since the cell's shape and its k-points can split them, and can lower the point group too. Wavenumbers are harmonic unless they're called anharmonic, and are for each element's commonest isotope. Whether a mode shows in infrared absorption or Raman scattering isn't calculated. A light atom's force constants and own wavenumbers are with every other atom held, along its three principal axes, and aren't lines of a spectrum. Its quartiles are those of the wavenumbers among which its kinetic energy along that axis is shared once all atoms move. Inside the host's bands these are rough, since they rest mostly on the perfect crystal's force constants, and are no sharp lines. A small v is a vacancy.", "notes": ["The partly guessed force constants suggest a further mode above the host's bands, on the defect's other atoms, and higher than the local modes. It wasn't calculated, and may be false."], "structure_in_r²SCAN": {"shape": "One P lies between the sites, with 3 N at 1.72 to 1.77 Å. A 4-fold site of Si is empty, 1.40 Å from the P.", "point_group": "Cs", "atoms_Å": {"P#1": "0.000 0.000 0.000", "N#2": "-0.184 -1.712 -0.004", "N#3": "1.016 0.358 -1.406", "N#4": "1.021 0.360 1.403"}, "largest_force_left_eV/Å": 0.004}, "electrons_in_r²SCAN": {"net_spin_μB": 0, "least_gap_within_one_spin_at_the_k_point_eV": 4.11, "energies_of_other_net_spins_above_it_unrelaxed_eV": {"2 μB": 3.63}}, "top_of_the_host's_phonon_bands_in_r²SCAN": "1121 cm⁻¹, from the force constants of a perfect cell of 168 sites. Those lack the long-range field of the longest longitudinal optical waves, which may lie higher, or in a gap. Without that field a gap among the optical bands can also close, and a mode in it then isn't listed.", "local_modes": [{"r²SCAN_wavenumber_cm⁻¹": 771, "degeneracy": 1, "lies": "in the gap between the host's phonon bands, from 735 to 854 cm⁻¹, but so near them that the longest longitudinal optical waves, which the cell lacks, may reach it", "motion": "It's mostly a motion of other atoms, with under a tenth of its kinetic energy on P#1.", "shares_of_its_kinetic_energy": {"N#3": 0.24, "N#4": 0.22, "N#2": 0.18, "P#1": 0.06}, "moves_for_a_longest_of_1": {"P#1": "0.18 0.27 -0.01", "N#2": "-0.37 -0.80 -0.01", "N#3": "-0.32 -0.54 0.78", "N#4": "-0.30 -0.54 -0.73"}, "changes_of_bonds_with_those_moves": {"P#1–N#2": 1.12, "P#1–N#3": -1.07, "P#1–N#4": -1.02}, "by_method_cm⁻¹": {"r²SCAN": 771, "HSE06": 784, "PBEsol": 764, "RPBE": 765}, "methods'_range_as_%_of_their_mean": 2.6}], "light_atoms_in_r²SCAN": [{"atom": "P#1", "neighbours_Å": {"N#2": 1.722, "N#3": 1.772, "N#4": 1.773}, "principal_axes": [{"axis": "0.31 0.95 0.00", "force_constant_eV/Å²": 31.9, "own_wavenumber_cm⁻¹": 529, "quartiles_cm⁻¹": [330, 430, 690]}, {"axis": "0.01 -0.01 -1.00", "force_constant_eV/Å²": 22.3, "own_wavenumber_cm⁻¹": 443, "quartiles_cm⁻¹": [250, 350, 550]}, {"axis": "0.95 -0.31 0.01", "force_constant_eV/Å²": 19.4, "own_wavenumber_cm⁻¹": 412, "quartiles_cm⁻¹": [210, 280, 520]}]}], "bonds_by_method_Å": {"mean from P#1 to N#2, N#3 and N#4": {"r²SCAN": 1.755, "HSE06": 1.751, "PBEsol": 1.76, "RPBE": 1.765}}, "host_crystal": {"primitive_cell_Å": ["0.0000 0.0000 -2.9061", "3.8027 -6.5865 0.0000", "-7.6055 0.0000 0.0000"], "supercell_matrices": {"84 sites": [[2, 1, 0], [2, -1, -1], [-2, 0, -1]]}}, "run_times": ["r²SCAN relaxation, force constants and local modes, in VASP, in the small cell (84 atoms): 1,830 s on 16 vCPUs (AMD EPYC).", "HSE06 relaxation and displacements, in VASP, in the small cell (84 atoms): 686 s on 16 vCPUs (AMD EPYC).", "PBEsol relaxation and displacements, in VASP, in the small cell (84 atoms): 174 s on 16 vCPUs (AMD EPYC).", "RPBE relaxation and displacements, in VASP, in the small cell (84 atoms): 227 s on 16 vCPUs (AMD EPYC).", "r²SCAN single point at another spin, in VASP, in the small cell (84 atoms): 126 s on 16 vCPUs (AMD EPYC)."]}